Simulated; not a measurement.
{"series": "Adsorption of the chlorosilanes on AlN(0001), with NH₂ on three in four of the top Al atoms and NH₃ on the rest, beyond DFT", "what_changes": "the number of Cl", "about": "These values are gathered from the members' own records, and the series may have further members that aren't given here. A pair of members is compared in the methods that have both. The methods disagree on it if two put it in opposite orders, each by more than any stated margin, and it's otherwise too close to tell if one is within that margin. Signs are counted likewise. A percentage is null where the mean size is within the margin. Agreement between methods doesn't show that they're right.", "quantities": [{"quantity": "adsorption energy, in eV", "methods_and_checks": ["Plane-wave PAW DFT, with one adsorbate in a periodic slab's cell. A learned potential proposed the poses, r²SCAN+rVV10 relaxed the best, and the other functionals took its lowest structure, which they relaxed again on metals and left as it was elsewhere, so another form may be lower in them. Each value is for the lowest structure found in which the adsorbate stays whole, counted from the clean slab and the free adsorbate, and is negative for binding. A member that reacted in every start, or in effect in its lowest structure, is missing. Reactions weren't searched for and no barrier was calculated, so a member with no remark on a lower product may be only metastable too. Members can also differ in their cell, as each one's coverage shows, and unlike surfaces in their slab's thickness and in how fully they're ended. The methods beyond DFT are single points on r²SCAN+rVV10's structures. The RPA takes the whole slab and PBEsol's orbitals, and rSE adds renormalised single excitations. A CCSD(T)-corrected value is RPA+rSE's on the slab, or failing that r²SCAN+rVV10's, plus CCSD(T)'s difference from it on a capped cluster."], "members": [{"member": "SiH4", "note": "1.0 per nm²; no bond to the surface; in r²SCAN+rVV10 its class is unchecked against measurements; in RPA+rSE its class is unchecked against measurements", "RPA+rSE": -0.2, "RPA": -0.14, "r²SCAN+rVV10": -0.23, "rev-vdW-DF2": -0.2, "RPBE-D3": -0.23, "HSE06-D3": -0.27, "ωB97M-V": -0.26}, {"member": "SiCl4", "note": "1.0 per nm²; no bond to the surface; the search also met a lower product of a reaction, at -1.38 eV in r²SCAN+rVV10; in r²SCAN+rVV10 its class is unchecked against measurements; in RPA+rSE its class is unchecked against measurements", "RPA+rSE": -0.35, "RPA": -0.26, "r²SCAN+rVV10": -0.4, "rev-vdW-DF2": -0.35, "RPBE-D3": -0.39, "HSE06-D3": -0.47, "ωB97M-V": -0.44}], "agreement": {"margin": 0.05, "all methods": {"on_each_member's_sign": {"agree": 2, "disagree": 0}, "on_each_pair's_order": {"agree": 1, "disagree": 0}}, "RPA against RPA+rSE": {"on_each_member's_sign": {"agree": 2, "disagree": 0}, "on_each_pair's_order": {"agree": 1, "disagree": 0}, "mean_difference": 0.075, "mean_absolute_difference_as_percent_of_the_mean_size": 27.3, "mean_absolute_difference_in_changes_between_members_as_percent_of_their_mean_size": 20.0}, "r²SCAN+rVV10 against RPA+rSE": {"on_each_member's_sign": {"agree": 2, "disagree": 0}, "on_each_pair's_order": {"agree": 1, "disagree": 0}, "mean_difference": -0.04, "mean_absolute_difference_as_percent_of_the_mean_size": 14.5, "mean_absolute_difference_in_changes_between_members_as_percent_of_their_mean_size": 13.3}, "rev-vdW-DF2 against RPA+rSE": {"on_each_member's_sign": {"agree": 2, "disagree": 0}, "on_each_pair's_order": {"agree": 1, "disagree": 0}, "mean_difference": 0.0, "mean_absolute_difference_as_percent_of_the_mean_size": 0.0, "mean_absolute_difference_in_changes_between_members_as_percent_of_their_mean_size": 0.0}, "RPBE-D3 against RPA+rSE": {"on_each_member's_sign": {"agree": 2, "disagree": 0}, "on_each_pair's_order": {"agree": 1, "disagree": 0}, "mean_difference": -0.035, "mean_absolute_difference_as_percent_of_the_mean_size": 12.7, "mean_absolute_difference_in_changes_between_members_as_percent_of_their_mean_size": 6.7}, "HSE06-D3 against RPA+rSE": {"on_each_member's_sign": {"agree": 2, "disagree": 0}, "on_each_pair's_order": {"agree": 1, "disagree": 0}, "mean_difference": -0.095, "mean_absolute_difference_as_percent_of_the_mean_size": 34.5, "mean_absolute_difference_in_changes_between_members_as_percent_of_their_mean_size": 33.3}, "ωB97M-V against RPA+rSE": {"on_each_member's_sign": {"agree": 2, "disagree": 0}, "on_each_pair's_order": {"agree": 1, "disagree": 0}, "mean_difference": -0.075, "mean_absolute_difference_as_percent_of_the_mean_size": 27.3, "mean_absolute_difference_in_changes_between_members_as_percent_of_their_mean_size": 20.0}}}]}